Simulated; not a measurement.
{"property": "how strain changes a point defect's energies", "host": "α-Al2O3", "formula": "Al2O3", "defect": "C on a site of Al paired with a vacancy of O", "symbol": "C_Al–v_O", "method": "Plane-wave PAW DFT, in a supercell of 190 sites with one k-point away from Γ, Gaussian smearing of 0.01 eV and no symmetry, at 0 K and without vibrations, dispersion or spin–orbit coupling. Each charge starts from its own lowest site, structure and spin, which a search of many sites, rebonded shapes and random moves had found in r²SCAN and HSE06, without strain and with an older build. HSE06 relaxed the atoms to 0.005 eV/Å without strain, and to 0.01 at each strain of the series. DD-r²SCAN and r²SCAN each moved the atoms again, without strain. Each method has its own lattice and elastic constants, and its cutoff's middle is 510 eV in HSE06, 570 eV in DD-r²SCAN and 570 eV in r²SCAN. DD-r²SCAN is a dielectric-dependent global hybrid on r²SCAN, whose 32.2% of exact exchange is the inverse of r²SCAN's optical permittivity. G₀W₀ gives only the slope of the host's gap, on r²SCAN's orbitals and lattice and among 4×4×4 k-points. Each relaxed cell was searched for lower electronic states. A strained one starts from the unstrained structure and magnetic order, so another form may come lower under strain. Dipoles come from the stress less the perfect supercell's, averaged over the defect's own symmetry. Charged formation energies have Kumagai and Oba's correction, with r²SCAN's static permittivity and its slope in the strain. Their dipoles take the band edge's own slope, in place of the program's estimated offset.", "known_error": "Against measurements, and as a share of their mean size, HSE06 missed the volumes of 12 dopants in Si, Ge, GaAs and diamond by 20% on average, the pressure shifts of 16 levels in Si, Ge, GaAs and InP by 19%, and the traceless dipoles of 6 defects in Si and diamond by 26%, with every clear sign right. Most of those levels' shifts are largely the band's own. No other host was checked, and so no oxide or nitride.", "definitions": "Strain and stress are positive in tension. The conventional cell's a lies along x and its b in the plane of x and y, and tensors are listed as xx, yy, zz, yz, xz and xy. The elastic dipole is minus the formation energy's slope in the strain, with the atoms' chemical potentials fixed. The relaxation volume is that energy's slope in the pressure, where 1 Å³ is 6.24 meV/GPa. It's the crystal's change of volume at a fixed number of sites. An atom's listed neighbours are only its nearest, and may leave out bonds that are over about a tenth longer. So these volumes and the series leave out the new site that a vacancy's atom may take elsewhere, which its formation volume and enthalpy would include. A charged defect's values depend on where its electrons go, and have the Fermi level tied to the valence band's top unless they name the conduction band. Where a strain splits either edge, dipoles and slopes take its mean, while the series takes the highest valence state and the lowest conduction one. Under biaxial strain the crystal is a film on the named plane with a free face, and under uniaxial stress a bar along the named direction with free sides, both by linear elasticity. Slopes are for the printed orientation under each equivalent plane or direction. The series takes at each sign the one that lowers the energy most, as if the defect could turn. The values hold only for the printed form and its copies under the host's symmetry. Any form on an unlike site or along an unlike bond wasn't strained, though it can lie close in energy and have slopes of the other sign.", "notes": ["By the search it can also take the charge -4, -2, -1, +3 and +4, at which it wasn't strained."], "host_crystal": {"space_group": "R-3c", "a_b_c_Å": {"HSE06": [4.753, 4.753, 12.98], "DD-r²SCAN": [4.719, 4.719, 12.89], "r²SCAN": [4.759, 4.759, 12.996]}, "volume_per_atom_Å3": {"HSE06": 8.46, "DD-r²SCAN": 8.29, "r²SCAN": 8.5}, "bulk_modulus_GPa": {"HSE06": 258, "DD-r²SCAN": 277, "r²SCAN": 255}, "elastic_constants_in_HSE06_GPa": {"C11": 500, "C12": 166, "C13": 121, "C14": 21, "C24": -21, "C33": 503, "C44": 150, "C56": 21, "C66": 167}, "band_gap_eV": {"HSE06": 8.17, "DD-r²SCAN": 10.51, "r²SCAN": 7.15}, "gap_under_pressure_meV_per_GPa": {"HSE06": 51.3, "DD-r²SCAN": 50.2, "r²SCAN": 49.6, "G₀W₀": 56.8}, "dipole_to_add_per_unit_charge_for_the_conduction_band_in_HSE06_eV": [17.6, 17.6, 5.3, 0.0, 0.0, 0.0]}, "states": [{"charge": 1, "net_spin_μB": 0, "structure_in_HSE06": {"point_group_within_0.1_Å": "1", "in_words": "One C lies between the sites, with 2 O at 1.32 to 1.33 Å. A site of Al, which in the perfect crystal has 6 neighbours at a mean 1.91 Å, is empty, with 2 O at 1.59 to 1.61 Å and 3 O at 2.10 to 2.12 Å from its middle. A site of O, which in the perfect crystal has 4 neighbours at a mean 1.91 Å, is empty, with 3 Al at 2.02 to 2.11 Å from its middle. The host's other largest moves are O by 0.38 Å and O by 0.35 Å.", "nearest_atoms_Å": ["C -0.30 0.45 0.31", "O -1.62 0.50 0.33", "O 0.28 1.64 0.36", "Al -0.40 -2.38 1.22", "Al 2.10 -0.83 -1.19", "O -1.08 -0.87 -2.00", "Al 2.17 -0.90 1.68", "O 1.23 0.45 -2.00", "O -1.08 1.82 -2.01"]}, "Bader_charges_and_volumes_in_HSE06": "C +1.18 e and 8.9 Å³; the perfect host's Al +2.59 e and 3.1 Å³; the perfect host's O -1.72 e and 12.0 Å³", "elastic_dipole_eV": {"HSE06": [-5.2, -4.1, 14.5, -0.5, -0.3, -1.4], "DD-r²SCAN": [-5.6, -4.6, 14.7, -0.5, -0.4, -1.4], "r²SCAN": [-5.2, -4.1, 14.3, -0.5, -0.3, -1.4]}, "relaxation_volume_Å3": {"HSE06": 1.4, "DD-r²SCAN": 1.1, "r²SCAN": 1.3}, "relaxation_volume_with_the_Fermi_level_at_the_conduction_band_Å3": {"HSE06": 9.6, "DD-r²SCAN": 9.2, "r²SCAN": 9.3}, "slopes_of_the_formation_energy": {"meV_per_%_of_biaxial_strain": {"(0 0 1)": {"HSE06": 163, "DD-r²SCAN": 173, "r²SCAN": 161}}, "meV_per_%_of_strain_under_uniaxial_stress": {"[1 0 0]": {"HSE06": 64, "DD-r²SCAN": 66, "r²SCAN": 63}, "[0 1 0]": {"HSE06": 39, "DD-r²SCAN": 43, "r²SCAN": 38}, "[1 1 0]": {"HSE06": 69, "DD-r²SCAN": 74, "r²SCAN": 69}}}}], "agreement_of_the_methods": "Each of the defect's volumes and slopes has 3 methods. Of the 6 that aren't close to zero, they agree on every sign, and their range is a median 7% of the largest size.", "series_in_HSE06": {"hydrostatic_pressure": {"volume_change_%": [-1.5, 0.0, 1.5], "pressure_GPa": [3.99, 0.0, -3.74], "band_gap_eV": [8.369, 8.17, 7.973], "charge_+1": {"change_in_formation_energy_meV": [26, 0, -42], "the_same_at_the_conduction_band_meV": [225, 0, -239], "mean_distance_from_C_to_its_2_nearest_O_Å": [1.324, 1.325, 1.326], "mean_distance_from_an_empty_site_of_O_to_its_neighbours_less_any_that_has_left_its_site_Å": [2.053, 2.07, 2.088]}}, "biaxial_strain_on_(0 0 1)": {"strain_%": [-2.0, -1.0, 0.0, 1.0, 2.0], "stress_GPa": [-13.01, -6.29, 0.0, 5.88, 11.37], "volume_change_per_unit_strain": 1.52, "band_gap_eV": [8.594, 8.408, 8.17, 7.843, 7.519], "rise_of_the_valence_top_beyond_its_mean_slope_meV": [222, 88, 0, -2, -6], "charge_+1": {"change_in_formation_energy_meV": [-178, -93, 0, 141, 239], "the_same_at_the_conduction_band_meV": [246, 145, 0, -186, -412], "mean_distance_from_C_to_its_2_nearest_O_Å": [1.32, 1.323, 1.325, 1.328, 1.331], "mean_distance_from_an_empty_site_of_O_to_its_neighbours_less_any_that_has_left_its_site_Å": [2.031, 2.05, 2.07, 2.091, 2.111]}}, "uniaxial_stress_along_[1 0 0]_unless_another_is_named": {"strain_%": [-1.0, 0.0, 1.0], "stress_GPa": [-4.3, 0.0, 4.23], "volume_change_per_unit_strain": 0.53, "band_gap_eV": [8.242, 8.17, 8.053], "rise_of_the_valence_top_beyond_its_mean_slope_meV": [40, 0, 0], "charge_+1": {"direction": ["[1 1 0]", null, "[0 1 0]"], "change_in_formation_energy_meV": [-38, 0, 31], "the_same_at_the_conduction_band_meV": [34, 0, -86], "mean_distance_from_C_to_its_2_nearest_O_Å": [1.325, 1.325, 1.326], "mean_distance_from_an_empty_site_of_O_to_its_neighbours_less_any_that_has_left_its_site_Å": [2.063, 2.07, 2.073]}}}, "run_times": ["HSE06 relaxation and search for lower states of the perfect supercell, in the DFT code (190 atoms): 35 s on one H200.", "HSE06 relaxation and search for lower states, in the DFT code (189 atoms): 24 s on one H200.", "HSE06 relaxations and searches for lower states under strain of the perfect supercell, in the DFT code (190 atoms): 43 s on one H100.", "HSE06 relaxations and searches for lower states under strain of the perfect supercell, in the DFT code, 3 runs (190 atoms): 38 to 74 s each on one H200.", "HSE06 relaxations and searches for lower states under strain, in the DFT code (189 atoms): 149 s on one H200.", "DD-r²SCAN relaxation and search for lower states of the perfect supercell, in the DFT code (190 atoms): 36 s on one H200.", "DD-r²SCAN relaxation and search for lower states, in the DFT code (189 atoms): 42 s on one H200.", "r²SCAN relaxation and search for lower states of the perfect supercell, in the DFT code (190 atoms): 118 s on 8 vCPUs (AMD EPYC).", "r²SCAN relaxation and search for lower states, in the DFT code (189 atoms): 267 s on 8 vCPUs (Intel Xeon)."]}